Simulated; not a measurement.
{"material": "a (111) superlattice of perovskite SrTiO₃ and BaTiO₃, with 2 and 2 planes of cations in turn, stress-free", "wanted": "its energy against competing phases", "series": ["a (hkl) superlattice of perovskite SrTiO₃ and BaTiO₃, with 2 and 2 planes of cations in turn, stress-free: the layers' plane changes", "a (111) superlattice of perovskite SrTiO₃ and BaTiO₃, stress-free: the number of planes of each changes", "a (111) superlattice of perovskite SrTiO₃ and another oxide, with 2 and 2 planes of cations in turn, stress-free: that oxide changes"], "method": "Plane-wave PAW DFT in VASP 6.6.1 (a patched build, r10), at 0 K and without spin, in a neutral periodic cell, Sr₄Ba₄Ti₈O₂₄. It has a cutoff of 600 eV, mostly the GW potentials, a correction for Pulay stress, and 8 k-points, moved a quarter of a step off Γ. The learned potential PET-MAD searched for distortions from 34 shaken starts, and PBEsol relaxed its lowest minimum. Each functional relaxed the atoms and the lattice itself, and went on downhill wherever a vibration at Γ was unstable, alone or with a strain, whose stiffness was taken from the learned potential. So only distortions with this cell's period were tried. Each other phase has its own search and relaxations, in a cell and on a k-mesh of its own. HSE06's energies are for the r²SCAN+rVV10 structures, as PBEsol's on a fine k-mesh plus the hybrid's change from it on a coarse one.", "definitions": "A formula unit is that of the undoped host, SrTiO₃, with its share of any added or missing atoms. Energies have no zero-point or thermal part, and no surfaces. A cell's framework is the bonds of the cations on Ti's sites, up to 1.3 times each one's mean length. The cell counts as its phase while it keeps most of the ideal framework's bonds, gains few others, and keeps roughly its shape, so it may be tilted, distorted, or rebuilt around a dopant. Coordinations are Hoppe's effective ones. Other compounds of these elements, which weren't tried, may lie lower.", "known_errors": ["These energies have no check against measurements for such oxides.", "No superlattice has a check against measurements.", "In four cases, finer k-meshes moved these energies by up to 1.5 meV per formula unit (6% of that difference), and HSE06's by up to 4 meV (1% of that one).", "The learned potential slightly favours polar forms. Of the first 135 cells that were searched again from another seed, two ended lower, by 1 and 4 meV per formula unit. "], "a_formula_unit_could_split_into": {"perovskite SrTiO₃": 0.5, "perovskite BaTiO₃": 0.5}, "its energy over the compounds into which it could split, in meV per formula unit": {"r²SCAN+rVV10": 27.6, "PBEsol": 22.1, "LDA": 24.3, "HSE06": 29.2, "methods_agree_on_the_sign": "yes"}, "each_phase_in_r²SCAN+rVV10": {"perovskite": {"space_group": "Cm", "a_b_c_A": [3.948, 3.954, 3.949], "volume_per_formula_unit_A3": 61.66, "mean_bond_A_and_coordination": {"Sr": [2.769, 11.8], "Ba": [2.808, 11.9], "Ti": [1.955, 5.6]}, "framework's_bonds": {"ideal": 48, "lost": 0, "new": 0}, "largest_shift_from_an_ideal_site_A": 0.15, "HSE06_gap_eV": 3.61}, "perovskite SrTiO₃": {"space_group": "Cc", "a_b_c_A": [3.899, 3.899, 3.894], "volume_per_formula_unit_A3": 59.2, "mean_bond_A_and_coordination": {"Sr": [2.743, 11.7], "Ti": [1.949, 5.9]}, "framework's_bonds": {"ideal": 24, "lost": 0, "new": 0}, "largest_shift_from_an_ideal_site_A": 0.13, "HSE06_gap_eV": 3.49}, "perovskite BaTiO₃": {"space_group": "R3m", "a_b_c_A": [4.005, 4.005, 4.007], "volume_per_formula_unit_A3": 64.27, "mean_bond_A_and_coordination": {"Ba": [2.829, 11.9], "Ti": [1.952, 5.1]}, "framework's_bonds": {"ideal": 24, "lost": 0, "new": 0}, "largest_shift_from_an_ideal_site_A": 0.19, "HSE06_gap_eV": 3.87}}, "run_times": ["a search with the learned potential PET-MAD, 3 runs (20 to 40 atoms): 81 to 201 s each on 16 vCPUs (AMD EPYC, Intel Xeon).", "PBEsol relaxation in VASP, 2 runs (40 atoms): 422 to 539 s each on 32 vCPUs (AMD EPYC).", "PBEsol forces on displaced atoms in VASP, 7 runs (40 atoms): 1,214 to 2,534 s each on 32 vCPUs (AMD EPYC, Intel Xeon).", "r²SCAN+rVV10 relaxation in VASP, 2 runs (40 atoms): 804 to 1,225 s each on 32 vCPUs (AMD EPYC, Intel Xeon).", "PBEsol permittivity and Born charges by perturbation theory in VASP, 2 runs (40 atoms): 2,231 to 2,534 s each on 32 vCPUs (AMD EPYC).", "r²SCAN+rVV10 forces on displaced atoms in VASP, 8 runs (40 atoms): 853 to 1,547 s each on 32 vCPUs (AMD EPYC).", "r²SCAN+rVV10 relaxation under constant forces in VASP, 9 runs (40 atoms): 1,346 to 2,206 s each on 32 vCPUs (AMD EPYC, Intel Xeon).", "r²SCAN+rVV10 levels on a fine mesh in VASP (40 atoms): 1,062 s on 32 vCPUs (AMD EPYC).", "PBEsol relaxation under constant forces in VASP, 3 runs (40 atoms): 253 to 1,206 s each on 32 vCPUs (AMD EPYC, Intel Xeon).", "PBEsol levels on a fine mesh in VASP, 2 runs (40 atoms): 716 to 858 s each on 32 vCPUs (AMD EPYC).", "LDA relaxation in VASP, 2 runs (40 atoms): 822 to 1,229 s each on 32 vCPUs (AMD EPYC).", "LDA forces on displaced atoms in VASP, 2 runs (40 atoms): 570 to 1,483 s each on 32 vCPUs (AMD EPYC).", "LDA permittivity and Born charges by perturbation theory in VASP (40 atoms): 1,754 s on 32 vCPUs (AMD EPYC).", "LDA relaxation under constant forces in VASP, 2 runs (40 atoms): 1,115 to 1,127 s each on 32 vCPUs (AMD EPYC).", "LDA levels on a fine mesh in VASP (40 atoms): 603 s on 32 vCPUs (AMD EPYC).", "HSE06 single point in VASP, 3 runs (20 to 40 atoms): 371 to 1,452 s each on 32 vCPUs (AMD EPYC).", "dielectric-dependent hybrid single point in VASP (40 atoms): 784 s on 32 vCPUs (AMD EPYC).", "PBEsol relaxation in VASP, 6 runs (20 atoms): 125 to 316 s each on 16 vCPUs (AMD EPYC, Intel Xeon).", "PBEsol forces on displaced atoms in VASP, 4 runs (20 atoms): 767 to 1,289 s each on 16 vCPUs (AMD EPYC).", "r²SCAN+rVV10 relaxation in VASP, 3 runs (20 atoms): 293 to 1,237 s each on 16 vCPUs (AMD EPYC).", "PBEsol permittivity and Born charges by perturbation theory in VASP, 2 runs (20 atoms): 1,120 to 1,308 s each on 16 vCPUs (AMD EPYC, Intel Xeon).", "r²SCAN+rVV10 forces on displaced atoms in VASP, 5 runs (20 atoms): 593 to 859 s each on 16 vCPUs (AMD EPYC).", "LDA relaxation in VASP, 2 runs (20 atoms): 174 to 856 s each on 16 vCPUs (AMD EPYC, Intel Xeon).", "LDA forces on displaced atoms in VASP, 3 runs (20 atoms): 135 to 547 s each on 16 vCPUs (AMD EPYC).", "PBEsol levels on a fine mesh in VASP, 2 runs (20 atoms): 176 to 291 s each on 16 vCPUs (AMD EPYC)."]}